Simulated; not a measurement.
{"series": "Paramagnetic pairs with Be on a site of Al in wurtzite AlN, at the charge +1", "what_changes": "its partner (a small v is a vacancy)", "about": "These values are gathered from the members' own records, and the series may have further members that aren't given here. A pair of members is compared in the methods that have both. The methods disagree on it if two put it in opposite orders, each by more than any stated margin, and it's otherwise too close to tell if one is within that margin. Signs are counted likewise. A percentage is null where the mean size is within the margin. Agreement between methods doesn't show that they're right.", "quantities": [{"quantity": "the principal hyperfine coupling of ²⁷Al, for the shell and along the axis where it's largest in HSE06, in MHz", "methods_and_checks": ["These are calculated by DFT in VASP, in HSE06, a dielectric-dependent PBE0, r²SCAN and PBEsol, all at HSE06's static structure, with no spin–orbit coupling. Even in the hybrids, a small isotropic part can be off by tens of per cent or more for that reason, as each record's tests on radicals show. Each cell has one k-point. For the same spin density a coupling goes as 1/S. Against measured couplings, HSE06's median error in size was 7% for nuclei other than transition-metal guests' own, which passed our check, and 39% for those, which missed it: d³ and d⁵ ions were too small, and the d⁷ and d⁸ ions of Co, Ni and Cu too large."], "members": [{"member": "C_N, S = 1/2", "note": "never the lowest charge", "HSE06": 76.1, "DD-PBE0": 76.5, "r²SCAN": 77.1, "PBEsol": 77.4}, {"member": "Ge_Al, S = 1/2", "HSE06": -30.1, "DD-PBE0": -30.0, "r²SCAN": -29.6, "PBEsol": -22.7}, {"member": "Hf_Al, S = 1/2", "HSE06": -29.5, "DD-PBE0": -29.3, "r²SCAN": -29.2, "PBEsol": -22.3}, {"member": "S_N, S = 1/2", "HSE06": -28.8, "DD-PBE0": -28.6, "r²SCAN": -28.1, "PBEsol": -21.3}, {"member": "Sc_Al, S = 1", "HSE06": -14.6, "DD-PBE0": -14.5, "r²SCAN": -14.4, "PBEsol": -11.4}, {"member": "Si_Al, S = 1/2", "HSE06": -29.1, "DD-PBE0": -28.9, "r²SCAN": -28.7, "PBEsol": -22.0}, {"member": "Ti_Al, S = 1/2", "HSE06": -29.2, "DD-PBE0": -29.1, "r²SCAN": -28.9, "PBEsol": -22.6}, {"member": "Zn_Al, S = 3/2", "note": "another state is close; perhaps not the lowest state", "HSE06": -9.56, "DD-PBE0": -9.5, "r²SCAN": -9.5, "PBEsol": -7.63}, {"member": "Zr_Al, S = 1/2", "note": "a small coupling of Zr is rough", "HSE06": -29.4, "DD-PBE0": -29.2, "r²SCAN": -29.1, "PBEsol": -22.2}, {"member": "v_N, S = 1/2", "HSE06": 123.0, "DD-PBE0": 122.0, "r²SCAN": 138.0, "PBEsol": 133.0}], "agreement": {"margin": 1.0, "all methods": {"on_each_member's_sign": {"agree": 10, "disagree": 0}, "on_each_pair's_order": {"agree": 31, "disagree": 0, "too_close_to_tell": 14}}, "DD-PBE0 against HSE06": {"on_each_member's_sign": {"agree": 10, "disagree": 0}, "on_each_pair's_order": {"agree": 31, "disagree": 0, "too_close_to_tell": 14}, "mean_difference": 0.056, "mean_absolute_difference_as_percent_of_the_mean_size": 0.6, "mean_absolute_difference_in_changes_between_members_as_percent_of_their_mean_size": 0.6}, "r²SCAN against HSE06": {"on_each_member's_sign": {"agree": 10, "disagree": 0}, "on_each_pair's_order": {"agree": 31, "disagree": 0, "too_close_to_tell": 14}, "mean_difference": 1.88, "mean_absolute_difference_as_percent_of_the_mean_size": 4.7, "mean_absolute_difference_in_changes_between_members_as_percent_of_their_mean_size": 6.3}, "PBEsol against HSE06": {"on_each_member's_sign": {"agree": 10, "disagree": 0}, "on_each_pair's_order": {"agree": 31, "disagree": 0, "too_close_to_tell": 14}, "mean_difference": 5.94, "mean_absolute_difference_as_percent_of_the_mean_size": 14.9, "mean_absolute_difference_in_changes_between_members_as_percent_of_their_mean_size": 6.2}}}, {"quantity": "the principal hyperfine coupling of ¹⁴N, for the shell and along the axis where it's largest in HSE06, in MHz", "methods_and_checks": ["These are calculated by DFT in VASP, in HSE06, a dielectric-dependent PBE0, r²SCAN and PBEsol, all at HSE06's static structure, with no spin–orbit coupling. Even in the hybrids, a small isotropic part can be off by tens of per cent or more for that reason, as each record's tests on radicals show. Each cell has one k-point. For the same spin density a coupling goes as 1/S. Against measured couplings, HSE06's median error in size was 7% for nuclei other than transition-metal guests' own, which passed our check, and 39% for those, which missed it: d³ and d⁵ ions were too small, and the d⁷ and d⁸ ions of Co, Ni and Cu too large."], "members": [{"member": "C_N, S = 1/2", "note": "never the lowest charge", "HSE06": 16.2, "DD-PBE0": 16.0, "r²SCAN": 20.9, "PBEsol": 15.2}, {"member": "Ge_Al, S = 1/2", "HSE06": 92.9, "DD-PBE0": 92.2, "r²SCAN": 111.0, "PBEsol": 70.3}, {"member": "Hf_Al, S = 1/2", "HSE06": 93.7, "DD-PBE0": 93.0, "r²SCAN": 112.0, "PBEsol": 71.5}, {"member": "S_N, S = 1/2", "HSE06": 92.1, "DD-PBE0": 91.4, "r²SCAN": 110.0, "PBEsol": 68.1}, {"member": "Sc_Al, S = 1", "HSE06": 46.0, "DD-PBE0": 45.7, "r²SCAN": 55.4, "PBEsol": 35.6}, {"member": "Si_Al, S = 1/2", "HSE06": 92.5, "DD-PBE0": 91.9, "r²SCAN": 111.0, "PBEsol": 70.4}, {"member": "Ti_Al, S = 1/2", "HSE06": 92.7, "DD-PBE0": 92.0, "r²SCAN": 111.0, "PBEsol": 71.2}, {"member": "Zn_Al, S = 3/2", "note": "another state is close; perhaps not the lowest state", "HSE06": 31.2, "DD-PBE0": 31.0, "r²SCAN": 37.8, "PBEsol": 25.2}, {"member": "Zr_Al, S = 1/2", "note": "a small coupling of Zr is rough", "HSE06": 93.6, "DD-PBE0": 92.9, "r²SCAN": 112.0, "PBEsol": 71.4}, {"member": "v_N, S = 1/2", "note": "In PBEsol this coupling differs between the one k-point and a mesh by 10% of the larger.", "HSE06": 9.46, "DD-PBE0": 9.42, "r²SCAN": 10.6, "PBEsol": 8.5}], "agreement": {"margin": 1.0, "all methods": {"on_each_member's_sign": {"agree": 10, "disagree": 0}, "on_each_pair's_order": {"agree": 32, "disagree": 0, "too_close_to_tell": 13}}, "DD-PBE0 against HSE06": {"on_each_member's_sign": {"agree": 10, "disagree": 0}, "on_each_pair's_order": {"agree": 33, "disagree": 0, "too_close_to_tell": 12}, "mean_difference": -0.484, "mean_absolute_difference_as_percent_of_the_mean_size": 0.7, "mean_absolute_difference_in_changes_between_members_as_percent_of_their_mean_size": 0.8}, "r²SCAN against HSE06": {"on_each_member's_sign": {"agree": 10, "disagree": 0}, "on_each_pair's_order": {"agree": 32, "disagree": 0, "too_close_to_tell": 13}, "mean_difference": 13.1, "mean_absolute_difference_as_percent_of_the_mean_size": 19.9, "mean_absolute_difference_in_changes_between_members_as_percent_of_their_mean_size": 19.3}, "PBEsol against HSE06": {"on_each_member's_sign": {"agree": 10, "disagree": 0}, "on_each_pair's_order": {"agree": 33, "disagree": 0, "too_close_to_tell": 12}, "mean_difference": -15.3, "mean_absolute_difference_as_percent_of_the_mean_size": 23.2, "mean_absolute_difference_in_changes_between_members_as_percent_of_their_mean_size": 27.2}}}]}